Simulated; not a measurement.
{"reaction": "C6H5NH2 + cyclo[OSiH2OSiH2] → C6H5NHSiH2OSiH2OH", "site": "cyclo[OSiH2OSiH2] stands for a siloxane ring of two Si. The surface is silica.", "what": "Exchange, which opens the ring. It breaks H–N and Si–O, and makes H–O and Si–N.", "about": "In area-selective deposition, unwanted growth often starts at a few sites or flaws of the surface that should stay bare. This is one first reaction at such a site, of a precursor, a fragment of one, an inhibitor, a co-reactant or a by-product. The second reactant is a small molecule that stands for one site of a surface, and its other groups only cap the bonds that would go on into the solid. It's free in the gas, so it lacks the solid's stiffness, crowding and neighbouring sites, and a cap that bends round and binds can set a value or a trend. Each molecule is taken as a monomer, though some dimerise, as many of Al's do. The entropies and rates are those of two free molecules, so they don't give a chance of sticking to a surface. The reaction was listed by rule, so the same pair may react faster in another way, and its molecules may never have been made. A complex may be held by a cap, and needn't be the lowest. Formulas show which atoms were joined at the start, and no multiple bonds.", "method": {"program": "PySCF 2.15.1, in Gaussian basis sets with density fitting. Elements beyond Kr have scalar-relativistic core potentials, and lighter ones no relativity.", "search": "The learned potential OrbMol-v2 searched each molecule's shapes, conformers and spins. It sought the path from random guesses with the bonds half made, and by drawing the free molecules together, and followed each saddle down on both sides. Isomers of one complex are taken to interconvert freely.", "structures": "The lowest few forms of each molecule and the lowest path's saddles were relaxed in ωB97X-D3(BJ), in def2-TZVP with def2-SVP on C and H. So were that path's intermediates, and the reactants' complex and the deepest one where the potential binds them by over 34 kJ/mol, in one whole spin. That functional also gave the harmonic vibrations (by finite differences), the dipoles, the Mayer bond orders and the Hirshfeld charges, whose free atoms are spherical, spin-restricted Hartree–Fock ones.", "energies": "Single points on those structures in def2-TZVPD, with no counterpoise correction. ωB97M-V is the main method, and each molecule has the spin that is lowest in it. Open shells are unrestricted, and so is a singlet saddle, pair's complex or molecule with a partly filled d shell, where ωB97X-D3(BJ) finds that lower. Those states were tested for stability only in that functional, from which the others start. The d⁰ molecules of Cr, Ru and Os were tested too, unless a doubt says otherwise, but are taken as open shells only where all four functionals prefer that by 8 kJ/mol or more, since exact exchange favours it. Other singlet molecules are restricted and untested. r²SCAN has no exact exchange, and usually puts barriers too low. Spin–orbit coupling is left out, but for the levels of free O, OH and halogen atoms, which are from separate first-order PBE0 runs in our DFT code.", "thermal_terms": "Ideal gases at 1 bar, of rigid rotors with unscaled harmonic vibrations, each in one conformer. The entropy of modes under about 100 cm⁻¹ is damped by Grimme's formula. All the methods share these terms.", "rates": "Transition-state theory from the free reactants over each saddle, with Eckart's tunnelling. That is in series with their meeting, as hard spheres 5 Å across, and with the products' parting, by detailed balance with such a meeting (or for a single product, with its falling apart at kT/h). They're forward rates, in the limit of high pressure, with any complex in a steady state. An error of 10 kJ/mol changes one eightfold at 300 °C. The shared entropies' error can be tenfold too, and isn't in the spread."}, "known_errors": ["Against measurements on small molecules, ωB97M-V missed three of our five marks. Its reaction enthalpies are off by 7 kJ/mol on average (8%) in 27 cases with no transition metal, which passed, and by 20 (24%) in 14 with one, which missed. Its 16 rates of abstraction are off threefold on average, which passed. Its 12 other rates are off twentyfold, and their changes between like cases by 106%, which missed. The worst are its only two of transition metals: Ti(NMe2)4 with NH3 is ten million times too slow, for no known reason, and Fe(CO)4 with H2, which changes spin, 20,000 times too fast. Its 20 activation energies are off by 7 kJ/mol (42%), which missed. In that order CCSD(T), which lacks that Ti case, is off by 6%, 16%, elevenfold, eightfold and 21%. Four more cases have no calculated rate. Nearly all the rates are of silanes and germanes, and none is of Mo, W, Ru, Rh or Ir, nor of an exchange between centres, a silylation, an addition to an oxo or a transfer of O.", "In 47 random cases with a rate, most of them small, a separate search from other random starts gave one over ten times higher in 1 (2%), by 300,000 times, and over ten times lower in 2.", "DFT refines only the potential's lowest saddle for a stage, unless that fails. ", "No site's model was checked against a measurement on a surface. So a small difference between two sites may be chance."], "molecules": {"C6H5NH2": {"spin": "singlet", "reacting_bonds": ["H–N 1.01 Å, order 0.98"], "dipole_D": 1.51, "symmetry_number": 1}, "cyclo[OSiH2OSiH2]": {"spin": "singlet", "reacting_bonds": ["Si–O 1.68 Å, order 1.06"], "charges_e": ["Si +0.50"], "dipole_D": 0.0, "symmetry_number": 4}, "C6H5NHSiH2OSiH2OH": {"spin": "singlet", "reacting_bonds": ["H–O 0.96 Å, order 0.92", "Si–N 1.73 Å, order 1.10"], "charges_e": ["Si +0.45"], "dipole_D": 1.92, "symmetry_number": 1}}, "the_parted_bond_in_the_product": "H–N 3.16 Å, order 0.00", "reaction_enthalpy_at_298_K_kJ_mol": {"ωB97M-V": -96.2, "PW6B95-D3(BJ)": -91.5, "PBE0-D3(BJ)": -98.6, "r²SCAN-D4": -96.5, "range": "7.1 kJ/mol, 7% of their mean size", "signs": "agree"}, "of_which_zero_point_kJ_mol": 3.0, "reaction_entropy_at_298_K_J_mol_K": -143.5, "ωB97M-V_reaction_free_energy_at_1_bar_kJ_mol": {"100 °C": -41.6, "200 °C": -25.7, "300 °C": -9.9, "400 °C": 5.8}, "paths": [{"whole_spin": "singlet", "tries": 176, "path": "The lowest found. A lower one may exist.", "stages": [{"saddle_between": "the reactants' complex and the product, by descents on the potential, whose saddle is like this one", "imaginary_mode_cm-1": "224i", "enthalpy_over_the_free_reactants_at_298_K_kJ_mol": {"ωB97M-V": 41.2, "PW6B95-D3(BJ)": 45.8, "PBE0-D3(BJ)": 37.0, "r²SCAN-D4": 39.1, "range": "8.8 kJ/mol, 22% of their mean size", "signs": "agree"}, "of_which_zero_point_kJ_mol": 5.8, "entropy_at_298_K_J_mol_K": -169.2, "parting": ["H–N 1.06 Å, order 0.82", "Si–O 2.31 Å, order 0.32"], "forming": ["H–O 1.66 Å, order 0.16", "Si–N 1.90 Å, order 0.73"], "charge_on_the_first_reactants_atoms_e": 0.37, "structure_Å": "N 0.00 0.00 0.00; H -0.21 0.95 0.30; H 0.24 -0.64 0.81; C -1.04 -0.54 -0.86; C -1.23 -1.92 -0.88; H -0.62 -2.56 -0.24; C -2.20 -2.45 -1.73; H -2.36 -3.53 -1.75; C -2.96 -1.61 -2.55; H -3.72 -2.03 -3.21; C -2.75 -0.23 -2.52; H -3.33 0.43 -3.17; C -1.78 0.31 -1.68; H -1.60 1.39 -1.66; O 2.98 0.31 0.17; Si 2.97 -0.82 1.43; H 2.99 -0.06 2.71; H 4.21 -1.64 1.35; O 1.60 -1.55 1.05; Si 1.73 -0.14 -0.78; H 1.57 1.00 -1.73; H 1.73 -1.37 -1.58"}], "lowest_complexes_found": [{"what": "the reactants' complex", "enthalpy_over_the_free_reactants_at_298_K_kJ_mol": {"ωB97M-V": -38.5, "PW6B95-D3(BJ)": -35.8, "PBE0-D3(BJ)": -40.0, "r²SCAN-D4": -37.5, "range": "4.2 kJ/mol, 11% of their mean size", "signs": "agree"}, "entropy_at_298_K_J_mol_K": -163.2, "parting": ["H–N 1.01 Å, order 0.95", "Si–O 1.71 Å, order 0.98"], "forming": ["H–O 2.61 Å, order 0.00", "Si–N 2.21 Å, order 0.40"], "charge_on_the_first_reactants_atoms_e": 0.27}]}], "rates": {"°C": [100, 200, 300, 400], "log10_rate_constant_cm3_per_molecule_and_s": {"ωB97M-V": [-21.1, -19.9, -19.1, -18.5], "PW6B95-D3(BJ)": [-21.8, -20.4, -19.5, -18.8], "PBE0-D3(BJ)": [-20.6, -19.4, -18.7, -18.1], "r²SCAN-D4": [-20.8, -19.6, -18.9, -18.3], "range": [1.2, 1.0, 0.8, 0.7]}, "ωB97M-V_log10_chance_per_collision": [-11.7, -10.4, -9.7, -9.1], "ωB97M-V_limited_at_300_°C_by": "a saddle", "ωB97M-V_tunnelling_factor_at_the_highest_saddle": [1.0, 1.0, 1.0, 1.0]}, "run_times": ["search over shapes, conformers and spins, with the learned potential OrbMol-v2, 3 runs (8 to 22 atoms): 16 to 155 s each on 4 vCPUs (AMD EPYC).", "ωB97X-D3(BJ) relaxations and vibrations, and single points in four functionals, in PySCF (14 atoms): 452 s on 4 vCPUs (AMD EPYC).", "ωB97X-D3(BJ) relaxations and vibrations, and single points in four functionals, in PySCF (8 atoms): 87 s on 8 vCPUs (AMD EPYC).", "ωB97X-D3(BJ) relaxations and vibrations, and single points in four functionals, in PySCF (22 atoms): 1,070 s on 16 vCPUs (AMD EPYC).", "search for a reaction's path, with the learned potential OrbMol-v2, 2 runs (22 atoms): 513 to 600 s each on 16 vCPUs (AMD EPYC, Intel Xeon).", "ωB97X-D3(BJ) saddle search and vibrations, and single points in four functionals, in PySCF (22 atoms): 1,075 s on 16 vCPUs (AMD EPYC).", "ωB97X-D3(BJ) relaxation of a complex, its vibrations, and single points in four functionals, in PySCF (22 atoms): 1,170 s on 16 vCPUs (AMD EPYC)."]}